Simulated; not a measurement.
{"series": "Cu clusters on hydroxylated monoclinic HfO₂(-111), with 2.3 terminal OH and 2.3 bridging OH per nm²", "what_changes": "the number of atoms", "about": "These values are gathered from the members' own records, and the series may have further members that aren't given here. A pair of members is compared in the methods that have both. The methods disagree on it if two put it in opposite orders, each by more than any stated margin, and it's otherwise too close to tell if one is within that margin. Signs are counted likewise. A percentage is null where the mean size is within the margin. Agreement between methods doesn't show that they're right.", "quantities": [{"quantity": "binding of the last atom, against a lone adatom, in eV", "methods_and_checks": ["Slab DFT in our DFT code, on the lowest flat and heaped clusters that a search with learned potentials and DFT found. Each semilocal method relaxed those, and any hybrid's or VASP's values are single points. A positive binding is a gain. One that breaks or much stretches a bond of the slab counts as reacted, and is used only where no other was found, or where most clusters react. A cluster is heaped if an atom sits on top of others, or stands over 1.2 Å above one and clearly further from the slab, so an upright one counts. Any other is called flat, and can be tilted, puckered or even three-dimensional. Either may be a saddle. This method missed our own marks against measurements. In r²SCAN+rVV10, dimers' binding on metals had a median error of 47% (0.09 eV; always guessing the measured median gives 34%), too strong in 6 of 14, with the right sign in 10 of 11 changes over 0.1 eV. Lone atoms' binding, nearly all on metals, had a median error of 26% (0.53 eV; always guessing the measured median gives 15%), too strong in 21 of 26, with the right sign in 48 of 62 changes over 0.1 eV. Whether the flat cluster of six is the lower gave the observed wetting in 50 of 59 pairs, and wrongly said 'wets' in 9 and 'does not wet' in 0, while guessing that metals alone are wetted gets 50. No nitride, silica or passivated face was among these. The search can miss a form's lowest cluster, and the slab, its mesh or a sheet's cell can be too small. A search of twice the effort from another seed, on 25 random pairs whose surface mostly stays intact, ended over 0.1 eV lower for 8 of 129 structures and as much higher for 1 (by at most 1.2 eV, or 11% of that one's binding against free atoms). It found 6 forms that the first hadn't, and missed 3. With a denser mesh (and a metal one layer thicker) or a wider sheet, the binding per atom of 12 clusters of four against free atoms moved by at most 0.09 eV (2%). Heaped less flat moved by at most 0.11 eV (10% of its mean size), but for one case whose new search missed the lowest heap, by 2.0 eV."], "members": [{"member": "2 atoms", "note": "Its own record lists doubts.", "r²SCAN+rVV10": 1.93, "PBEsol": 2.05, "rev-vdW-DF2": 2.08, "HSE06+D3(BJ)": 1.92}, {"member": "3 atoms", "note": "Its own record lists doubts.", "r²SCAN+rVV10": 0.89, "PBEsol": 0.9, "rev-vdW-DF2": 0.77}, {"member": "4 atoms", "note": "Its own record lists doubts.", "r²SCAN+rVV10": 2.04, "PBEsol": 2.22, "rev-vdW-DF2": 2.14}, {"member": "5 atoms", "note": "Its flat form's atoms differ in height by 0.9 Å, so that form isn't a level layer. Its own record lists doubts.", "r²SCAN+rVV10": 0.86, "PBEsol": 0.99, "rev-vdW-DF2": 0.84}, {"member": "6 atoms", "note": "Its own record lists doubts.", "r²SCAN+rVV10": 1.29, "PBEsol": 1.56, "rev-vdW-DF2": 1.49}], "agreement": {"margin": 0.05, "all methods": {"on_each_member's_sign": {"agree": 5, "disagree": 0}, "on_each_pair's_order": {"agree": 9, "disagree": 0, "too_close_to_tell": 1}}, "PBEsol against r²SCAN+rVV10": {"on_each_member's_sign": {"agree": 5, "disagree": 0}, "on_each_pair's_order": {"agree": 9, "disagree": 0, "too_close_to_tell": 1}, "mean_difference": 0.142, "mean_absolute_difference_as_percent_of_the_mean_size": 10.1, "mean_absolute_difference_in_changes_between_members_as_percent_of_their_mean_size": 17.1}, "rev-vdW-DF2 against r²SCAN+rVV10": {"on_each_member's_sign": {"agree": 5, "disagree": 0}, "on_each_pair's_order": {"agree": 9, "disagree": 0, "too_close_to_tell": 1}, "mean_difference": 0.062, "mean_absolute_difference_as_percent_of_the_mean_size": 8.4, "mean_absolute_difference_in_changes_between_members_as_percent_of_their_mean_size": 23.8}}}, {"quantity": "energy per atom over the bulk metal, in eV", "methods_and_checks": ["Slab DFT in our DFT code, on the lowest flat and heaped clusters that a search with learned potentials and DFT found. Each semilocal method relaxed those, and any hybrid's or VASP's values are single points. A positive binding is a gain. One that breaks or much stretches a bond of the slab counts as reacted, and is used only where no other was found, or where most clusters react. A cluster is heaped if an atom sits on top of others, or stands over 1.2 Å above one and clearly further from the slab, so an upright one counts. Any other is called flat, and can be tilted, puckered or even three-dimensional. Either may be a saddle. This method missed our own marks against measurements. In r²SCAN+rVV10, dimers' binding on metals had a median error of 47% (0.09 eV; always guessing the measured median gives 34%), too strong in 6 of 14, with the right sign in 10 of 11 changes over 0.1 eV. Lone atoms' binding, nearly all on metals, had a median error of 26% (0.53 eV; always guessing the measured median gives 15%), too strong in 21 of 26, with the right sign in 48 of 62 changes over 0.1 eV. Whether the flat cluster of six is the lower gave the observed wetting in 50 of 59 pairs, and wrongly said 'wets' in 9 and 'does not wet' in 0, while guessing that metals alone are wetted gets 50. No nitride, silica or passivated face was among these. The search can miss a form's lowest cluster, and the slab, its mesh or a sheet's cell can be too small. A search of twice the effort from another seed, on 25 random pairs whose surface mostly stays intact, ended over 0.1 eV lower for 8 of 129 structures and as much higher for 1 (by at most 1.2 eV, or 11% of that one's binding against free atoms). It found 6 forms that the first hadn't, and missed 3. With a denser mesh (and a metal one layer thicker) or a wider sheet, the binding per atom of 12 clusters of four against free atoms moved by at most 0.09 eV (2%). Heaped less flat moved by at most 0.11 eV (10% of its mean size), but for one case whose new search missed the lowest heap, by 2.0 eV."], "members": [{"member": "2 atoms", "note": "Its own record lists doubts.", "r²SCAN+rVV10": 1.63, "PBEsol": 1.69, "rev-vdW-DF2": 1.44}, {"member": "3 atoms", "note": "Its own record lists doubts.", "r²SCAN+rVV10": 1.65, "PBEsol": 1.73, "rev-vdW-DF2": 1.54}, {"member": "4 atoms", "note": "Its own record lists doubts.", "r²SCAN+rVV10": 1.38, "PBEsol": 1.42, "rev-vdW-DF2": 1.24}, {"member": "5 atoms", "note": "Its flat form's atoms differ in height by 0.9 Å, so that form isn't a level layer. Its own record lists doubts.", "r²SCAN+rVV10": 1.45, "PBEsol": 1.49, "rev-vdW-DF2": 1.32}, {"member": "6 atoms", "note": "Its own record lists doubts.", "r²SCAN+rVV10": 1.43, "PBEsol": 1.43, "rev-vdW-DF2": 1.26}], "agreement": {"margin": 0.04, "all methods": {"on_each_member's_sign": {"agree": 5, "disagree": 0}, "on_each_pair's_order": {"agree": 7, "disagree": 0, "too_close_to_tell": 3}}, "PBEsol against r²SCAN+rVV10": {"on_each_member's_sign": {"agree": 5, "disagree": 0}, "on_each_pair's_order": {"agree": 7, "disagree": 0, "too_close_to_tell": 3}, "mean_difference": 0.044, "mean_absolute_difference_as_percent_of_the_mean_size": 2.9, "mean_absolute_difference_in_changes_between_members_as_percent_of_their_mean_size": 24.3}, "rev-vdW-DF2 against r²SCAN+rVV10": {"on_each_member's_sign": {"agree": 5, "disagree": 0}, "on_each_pair's_order": {"agree": 7, "disagree": 0, "too_close_to_tell": 3}, "mean_difference": -0.148, "mean_absolute_difference_as_percent_of_the_mean_size": 9.8, "mean_absolute_difference_in_changes_between_members_as_percent_of_their_mean_size": 27.0}}}, {"quantity": "heaped less flat, for the whole cluster (positive if flat is lower), in eV", "methods_and_checks": ["Slab DFT in our DFT code, on the lowest flat and heaped clusters that a search with learned potentials and DFT found. Each semilocal method relaxed those, and any hybrid's or VASP's values are single points. A positive binding is a gain. One that breaks or much stretches a bond of the slab counts as reacted, and is used only where no other was found, or where most clusters react. A cluster is heaped if an atom sits on top of others, or stands over 1.2 Å above one and clearly further from the slab, so an upright one counts. Any other is called flat, and can be tilted, puckered or even three-dimensional. Either may be a saddle. This method missed our own marks against measurements. In r²SCAN+rVV10, dimers' binding on metals had a median error of 47% (0.09 eV; always guessing the measured median gives 34%), too strong in 6 of 14, with the right sign in 10 of 11 changes over 0.1 eV. Lone atoms' binding, nearly all on metals, had a median error of 26% (0.53 eV; always guessing the measured median gives 15%), too strong in 21 of 26, with the right sign in 48 of 62 changes over 0.1 eV. Whether the flat cluster of six is the lower gave the observed wetting in 50 of 59 pairs, and wrongly said 'wets' in 9 and 'does not wet' in 0, while guessing that metals alone are wetted gets 50. No nitride, silica or passivated face was among these. The search can miss a form's lowest cluster, and the slab, its mesh or a sheet's cell can be too small. A search of twice the effort from another seed, on 25 random pairs whose surface mostly stays intact, ended over 0.1 eV lower for 8 of 129 structures and as much higher for 1 (by at most 1.2 eV, or 11% of that one's binding against free atoms). It found 6 forms that the first hadn't, and missed 3. With a denser mesh (and a metal one layer thicker) or a wider sheet, the binding per atom of 12 clusters of four against free atoms moved by at most 0.09 eV (2%). Heaped less flat moved by at most 0.11 eV (10% of its mean size), but for one case whose new search missed the lowest heap, by 2.0 eV."], "members": [{"member": "3 atoms", "note": "Its own record lists doubts.", "r²SCAN+rVV10": 0.47, "PBEsol": 0.35, "rev-vdW-DF2": 0.24}, {"member": "4 atoms", "note": "Its own record lists doubts.", "r²SCAN+rVV10": 1.0, "PBEsol": 0.8, "rev-vdW-DF2": 0.72, "HSE06+D3(BJ)": 0.77}, {"member": "5 atoms", "note": "Its flat form's atoms differ in height by 0.9 Å, so that form isn't a level layer. Its own record lists doubts.", "r²SCAN+rVV10": 0.31, "PBEsol": 0.28, "rev-vdW-DF2": 0.19}, {"member": "6 atoms", "note": "Its own record lists doubts.", "r²SCAN+rVV10": 0.03, "PBEsol": -0.07, "rev-vdW-DF2": -0.05}], "agreement": {"margin": 0.05, "all methods": {"on_each_member's_sign": {"agree": 3, "disagree": 0, "too_close_to_tell": 1}, "on_each_pair's_order": {"agree": 5, "disagree": 0, "too_close_to_tell": 1}}, "PBEsol against r²SCAN+rVV10": {"on_each_member's_sign": {"agree": 3, "disagree": 0, "too_close_to_tell": 1}, "on_each_pair's_order": {"agree": 6, "disagree": 0}, "mean_difference": -0.112, "mean_absolute_difference_as_percent_of_the_mean_size": 24.9, "mean_absolute_difference_in_changes_between_members_as_percent_of_their_mean_size": 17.3}, "rev-vdW-DF2 against r²SCAN+rVV10": {"on_each_member's_sign": {"agree": 3, "disagree": 0, "too_close_to_tell": 1}, "on_each_pair's_order": {"agree": 5, "disagree": 0, "too_close_to_tell": 1}, "mean_difference": -0.177, "mean_absolute_difference_as_percent_of_the_mean_size": 39.2, "mean_absolute_difference_in_changes_between_members_as_percent_of_their_mean_size": 23.1}}}]}